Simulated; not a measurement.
{"series": "incorporation of an adatom, as the crystal changes (dopant: Ga; its sublattice: cation sites; face: (110); cover: none)", "what_changes": "the crystal", "about": "These values are gathered from the members' own records, and the series may have further members that aren't given here. A pair of members is compared in the methods that have both. The methods disagree on it if two put it in opposite orders, each by more than any stated margin, and it's otherwise too close to tell if one is within that margin. Signs are counted likewise. A percentage is null where the mean size is within the margin. Agreement between methods doesn't show that they're right.", "quantities": [{"quantity": "the incorporation energy, in eV", "methods_and_checks": ["Plane-wave PAW DFT on slabs in the DFT code, with no zero-point terms. A learned potential proposed the structures, r²SCAN+rVV10 converged them, and any other method is a single point on those. This sort of energy hasn't been checked against measurements. RPBE has no dispersion term, so can put a state that dispersion binds, as it does a large adsorbed molecule, far too high. The methods' agreement is therefore also counted without it."], "members": [{"member": "AlAs", "note": "Its own record lists a doubt.", "r²SCAN+rVV10": 0.67, "HSE06-D3(BJ)": 0.66, "rev-vdW-DF2": 0.72, "RPBE": 0.68}, {"member": "InAs", "r²SCAN+rVV10": -0.44, "HSE06-D3(BJ)": -0.4, "rev-vdW-DF2": -0.4, "RPBE": -0.49}], "agreement": {"margin": 0.03, "all methods but RPBE": {"on_each_member's_sign": {"agree": 2, "disagree": 0}, "on_each_pair's_order": {"agree": 1, "disagree": 0}}, "all methods": {"on_each_member's_sign": {"agree": 2, "disagree": 0}, "on_each_pair's_order": {"agree": 1, "disagree": 0}}, "HSE06-D3(BJ) against r²SCAN+rVV10": {"on_each_member's_sign": {"agree": 2, "disagree": 0}, "on_each_pair's_order": {"agree": 1, "disagree": 0}, "mean_difference": 0.015, "mean_absolute_difference_as_percent_of_the_mean_size": 4.5, "mean_absolute_difference_in_changes_between_members_as_percent_of_their_mean_size": 4.5}, "rev-vdW-DF2 against r²SCAN+rVV10": {"on_each_member's_sign": {"agree": 2, "disagree": 0}, "on_each_pair's_order": {"agree": 1, "disagree": 0}, "mean_difference": 0.045, "mean_absolute_difference_as_percent_of_the_mean_size": 8.1, "mean_absolute_difference_in_changes_between_members_as_percent_of_their_mean_size": 0.9}, "RPBE against r²SCAN+rVV10": {"on_each_member's_sign": {"agree": 2, "disagree": 0}, "on_each_pair's_order": {"agree": 1, "disagree": 0}, "mean_difference": -0.02, "mean_absolute_difference_as_percent_of_the_mean_size": 5.4, "mean_absolute_difference_in_changes_between_members_as_percent_of_their_mean_size": 5.4}}}]}